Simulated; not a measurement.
{"material": "Ibam Ba₂ZnSb₂(010) on F-43m AlSb(110)", "family": "junctions of semiconductors and insulators", "design": {"substrate": "AlSb", "film": "Ba2ZnSb2", "fit": 1}, "method": "One abrupt interface between two stoichiometric slabs in vacuum, at 0 K, with the film strained to the substrate. Indices are on the axes of each space group's standard setting. Each crystal was relaxed beforehand in r²SCAN+rVV10 in VASP. The learned potential PET-MAD ranked its faces and endings, and with D3 chose the arrangement, and but for magnetic metals and some other magnets set the film's thinning and inner displacements and each slab's far face, which DFT holds as they are. r²SCAN+rVV10 in our DFT code (PAW, 480 eV, dipole correction) relaxed up to 6 Å on each side of the interface, and the same atoms of each slab alone, for up to three pairs of endings. The values are those of the pair with the highest work of separation less the cost of its two cuts, which is the potential's less what the bare slabs gain in DFT. Band edges are those of the unstrained bulk crystals in HSE06, plus any spin–orbit shift from r²SCAN in VASP, lined up by the atoms' potentials in each slab's middle, and followed to the interface along any field there.", "check_against_measurements": {"summary": "The valence offsets were compared with published measurements on 103 pairs, whatever face was measured, and the conduction offsets on 40, many of them derived from measured gaps. They were 0.91 and 0.93 eV off (root mean square). Half of the valence offsets were within 0.38 eV, but 19 missed by over 1 eV, and the worst by 3.9 eV. Sorted afterwards, those with a face that is said to be made neutral by a partly filled plane, or with a warning of a field, did no better than predicting no change, and those with a gap of over 6 eV were about 1.2 eV off. The work and the dipole are unchecked. About a fifth of the library was added after this comparison: most of its magnets, ordered alloys and semimetals, every crystal of over 24 atoms, and those with Pr, Nd or a noble gas.", "properties": {"valence offset": {"bar": "missed, with a mean error in a change of 0.92 eV, against a bar of 0.35 and 1.76 for predicting no change", "least_change_taken_as_resolved": "0.95 eV"}, "conduction offset": {"bar": "missed, with a mean error in a change of 0.70 eV, against a bar of 0.35 and 1.42 for predicting no change", "least_change_taken_as_resolved": "0.95 eV"}}}, "known_limit": "Our DFT code often warns that a k-mesh, which is shifted off Γ, lacks the crystal's symmetry. For 107 bulk crystals with that warning, the HSE06 gaps were within 0.1 eV of VASP's. Its effect on the slabs is untested.", "warnings": ["Nothing tests how far the two crystals would react in time, or whether this interface could be grown. Other faces, endings or oxygen contents can give very different values."], "substrate": {"formula": "AlSb", "space_group": "F-43m", "lattice_lengths_A": [6.165, 6.165, 6.165], "face": "(110)", "cells_in_the_ending": 1, "outer_planes_before_relaxing": "AlSb, AlSb at 2.2 Å", "on_the_relaxed_bare_face": "each element's outermost atom lies at a depth of 0.0 Å for Sb and 0.8 Å for Al", "hse06_gap_eV": 1.55, "r2scan_rvv10_gap_without_spin_orbit_coupling_eV": 1.45, "spin_orbit_coupling_included": true, "bare_ionisation_energy_eV": 5.07, "bare_electron_affinity_eV": 3.52}, "film": {"formula": "Ba2ZnSb2", "space_group": "Ibam", "lattice_lengths_A": [7.205, 14.174, 6.968], "face": "(010)", "cells_in_the_ending": 1, "outer_planes_before_relaxing": "Ba₂, Sb₂ at 0.4 Å, Zn₂ at 1.9 Å", "on_the_relaxed_bare_face": "each element's outermost atom lies at a depth of 0.0 Å for Ba, 0.3 Å for Sb and 1.8 Å for Zn", "note": "The lattice lengths are the unstrained crystal's, and the bare levels the strained film's.", "hse06_gap_eV": 0.62, "r2scan_rvv10_gap_without_spin_orbit_coupling_eV": 0.56, "spin_orbit_coupling_included": true, "bare_ionisation_energy_eV": 3.12, "bare_electron_affinity_eV": 2.5}, "fit": "3 cells of Ba₂ZnSb₂(010) on 6 of AlSb(110), with [100] along [1-1-2], in 161.3 Å² and 252 atoms; the film is strained by +4.8% and +2.2% in the plane and −1.4% along its normal", "values": {"valence_offset_eV": 0.17, "conduction_offset_eV": -0.77, "work_of_separation_J_per_m2": 0.53, "shortest_distance_across_A": 2.84, "interface_dipole_eV": -1.78, "alignment": "straddling (type I), with the lower conduction edge in Ba₂ZnSb₂ and the higher valence edge in Ba₂ZnSb₂"}, "standard_errors": {}, "definitions": {"valence_offset_eV": "The film's valence edge less the substrate's.", "conduction_offset_eV": "The film's conduction edge less the substrate's.", "work_of_separation_J_per_m2": "The energy to part the interface into two relaxed slabs, with the film still strained.", "shortest_distance_across_A": "The shortest distance between an atom of the substrate and one of the film.", "interface_dipole_eV": "How far joining raises the film's levels against the substrate's, from where a common vacuum level puts them."}, "search": ["the learned potential PET-MAD, with D3's dispersion, relaxed 32 placings, and has a work of separation of 0.55 J/m² for this one", "AlSb ends, before relaxing and in one cell of its face, in AlSb, AlSb at 2.2 Å", "Ba₂ZnSb₂ ends, before relaxing and in one cell of its face, in Ba₂, Sb₂ at 0.4 Å, Zn₂ at 1.9 Å"], "other_endings": [], "bonding": "shortest distance across 2.84 Å (Sb–Al, the film's atom first); contacts within 1.17 times their covalent radii and 0.7 Å of both atoms' shortest: Sb–Al 2.5 per nm² at 2.84–2.88 Å, Ba–Sb 4.3 per nm² at 3.25–3.63 Å, Ba–Al 1.2 per nm² at 3.74–3.79 Å", "structure": {"cell_A": [[4.359, 6.165, 0.0], [-17.438, 12.33, 0.0], [0.0, 0.0, 64.0]], "symbols": "Al Sb Al Sb Al Sb Al Sb Al Sb Al Sb Al Sb Al Sb Al Sb Al Sb Al Sb Al Sb Al Sb Al Sb Al Sb Al Sb Al Sb Al Sb Al Sb Al Sb Al Sb Al Sb Al Sb Al Sb Al Sb Al Sb Al Sb Al Sb Al Sb Al Sb Al Sb Al Sb Al Sb Al Sb Al Sb Al Sb Al Sb Al Sb Al Sb Al Sb Al Sb Al Sb Al Sb Al Sb Al Sb Al Sb Al Sb Al Sb Al Sb Al Sb Al Sb Al Sb Al Sb Al Sb Al Sb Al Sb Al Sb Al Sb Al Sb Al Sb Al Sb Al Sb Al Sb Al Sb Al Sb Al Sb Ba Ba Sb Sb Zn Zn Sb Sb Ba Ba Ba Ba Sb Sb Zn Zn Sb Sb Ba Ba Ba Ba Sb Sb Zn Zn Sb Sb Ba Ba Ba Ba Sb Sb Zn Zn Sb Sb Ba Ba Ba Ba Sb Sb Zn Zn Sb Sb Ba Ba Ba Ba Sb Sb Zn Zn Sb Sb Ba Ba Ba Ba Sb Sb Zn Zn Sb Sb Ba Ba Ba Ba Sb Sb Zn Zn Sb Sb Ba Ba Ba Ba Sb Sb Zn Zn Sb Sb Ba Ba Ba Ba Sb Sb Zn Zn Sb Sb Ba Ba Ba Ba Sb Sb Zn Zn Sb Sb Ba Ba Ba Ba Sb Sb Zn Zn Sb Sb Ba Ba", "substrate_atoms": 132, "positions_from_the_learned_potential_A": [[-13.08, 12.82, 8.15], [-10.9, 14.06, 7.34], [-10.9, 15.39, 9.67], [-13.08, 16.94, 9.81], [-13.08, 12.35, 11.97], [-10.9, 13.9, 11.92], [-10.9, 15.41, 14.13], [-13.08, 16.95, 14.13], [-13.08, 12.33, 16.31], [-10.9, 13.87, 16.31], [-10.9, 15.41, 18.49], [-13.08, 16.95, 18.49], [-13.08, 12.33, 20.67], [-10.9, 13.87, 20.67], [-10.9, 15.41, 22.85], [-13.08, 16.95, 22.85], [-13.1, 12.31, 25.01], [-10.9, 13.8, 24.97], [-10.92, 15.32, 27.12], [-13.09, 16.83, 27.01], [-13.01, 12.75, 28.39], [-10.97, 14.01, 29.39], [-8.73, 6.65, 8.15], [-6.54, 7.9, 7.34], [-6.54, 9.22, 9.67], [-8.72, 10.77, 9.81], [-8.72, 6.19, 11.97], [-6.54, 7.74, 11.92], [-6.54, 9.25, 14.13], [-8.72, 10.79, 14.13], [-8.72, 6.17, 16.31], [-6.54, 7.71, 16.31], [-6.54, 9.25, 18.49], [-8.72, 10.79, 18.49], [-8.72, 6.17, 20.67], [-6.54, 7.71, 20.67], [-6.54, 9.25, 22.85], [-8.72, 10.79, 22.85], [-4.39, 12.25, 25.08], [-6.57, 7.63, 24.96], [-6.62, 9.09, 27.17], [-8.76, 10.69, 27.32], [-4.53, 12.1, 29.47], [-6.71, 7.58, 29.33], [-8.73, 12.82, 8.15], [-10.9, 7.9, 7.34], [-10.9, 9.22, 9.67], [-13.08, 10.77, 9.81], [-8.72, 12.35, 11.97], [-10.9, 7.74, 11.92], [-10.9, 9.25, 14.13], [-13.08, 10.79, 14.13], [-8.72, 12.33, 16.31], [-10.9, 7.71, 16.31], [-10.9, 9.25, 18.49], [-13.08, 10.79, 18.49], [-8.72, 12.33, 20.67], [-10.9, 7.71, 20.67], [-10.9, 9.25, 22.85], [-13.08, 10.79, 22.85], [-8.73, 12.24, 25.09], [-6.55, 13.79, 24.96], [-10.85, 9.05, 27.18], [-13.04, 10.57, 27.05], [-8.91, 12.29, 29.51], [-6.58, 13.75, 29.38], [-4.37, 6.65, 8.15], [-2.18, 7.9, 7.34], [-2.18, 9.22, 9.67], [-4.36, 10.77, 9.81], [-4.36, 6.19, 11.97], [-2.18, 7.74, 11.92], [-2.18, 9.25, 14.13], [-4.36, 10.79, 14.13], [-4.36, 6.17, 16.31], [-2.18, 7.71, 16.31], [-2.18, 9.25, 18.49], [-4.36, 10.79, 18.49], [-4.36, 6.17, 20.67], [-2.18, 7.71, 20.67], [-2.18, 9.25, 22.85], [-4.36, 10.79, 22.85], [-4.34, 6.16, 25.09], [-2.14, 7.71, 24.98], [-2.11, 9.35, 27.06], [-4.44, 10.63, 27.24], [-4.29, 6.6, 29.6], [-2.12, 8.05, 29.3], [-0.01, 0.49, 8.15], [-15.26, 14.06, 7.34], [-15.26, 15.39, 9.67], [0.0, 4.61, 9.81], [-0.0, 0.02, 11.97], [-15.26, 13.9, 11.92], [-15.26, 15.41, 14.13], [0.0, 4.62, 14.13], [0.0, 0.0, 16.31], [-15.26, 13.87, 16.31], [-15.26, 15.41, 18.49], [0.0, 4.62, 18.49], [-17.44, 12.33, 20.67], [-15.26, 13.87, 20.67], [2.18, 3.08, 22.85], [0.0, 4.62, 22.85], [-0.02, 0.05, 24.96], [-15.27, 13.9, 25.05], [2.06, 3.15, 27.22], [0.06, 4.87, 27.44], [0.12, 0.53, 28.31], [-15.18, 13.88, 29.35], [-0.01, 6.65, 8.15], [-2.18, 1.73, 7.34], [-2.18, 3.06, 9.67], [-4.36, 4.61, 9.81], [-0.0, 6.19, 11.97], [-2.18, 1.57, 11.92], [-2.18, 3.08, 14.13], [-4.36, 4.62, 14.13], [0.0, 6.17, 16.31], [-2.18, 1.54, 16.31], [-2.18, 3.08, 18.49], [-4.36, 4.62, 18.49], [0.0, 6.17, 20.67], [-2.18, 1.54, 20.67], [-2.18, 3.08, 22.85], [-4.36, 4.62, 22.85], [0.05, 6.2, 25.07], [-2.16, 1.64, 25.06], [-2.12, 3.33, 27.15], [-4.32, 4.78, 27.42], [0.15, 6.75, 29.56], [-1.88, 1.84, 29.34], [-10.02, 11.12, 56.66], [-5.22, 11.75, 56.65], [-7.47, 8.55, 56.34], [-7.75, 14.31, 56.33], [-9.79, 8.35, 54.77], [-6.89, 6.3, 54.77], [-4.86, 12.25, 53.28], [-10.37, 10.62, 53.28], [-2.38, 9.58, 52.91], [-7.03, 9.18, 52.91], [-4.87, 12.24, 49.74], [-10.37, 10.63, 49.74], [-8.19, 13.69, 49.39], [-7.05, 9.17, 49.39], [-4.71, 9.38, 47.85], [-7.62, 11.43, 47.84], [-9.95, 11.23, 46.3], [-5.28, 11.64, 46.3], [-7.46, 8.57, 45.95], [-1.96, 10.19, 45.96], [-9.95, 11.22, 42.76], [-5.28, 11.65, 42.76], [-7.46, 8.55, 42.41], [-7.77, 14.31, 42.41], [-9.8, 8.35, 40.87], [-6.89, 6.3, 40.86], [-4.87, 12.25, 39.32], [-10.36, 10.61, 39.32], [-2.37, 9.6, 38.97], [-7.05, 9.16, 38.97], [-4.87, 12.11, 35.74], [-10.21, 10.78, 35.74], [-8.01, 13.86, 35.27], [-7.02, 9.25, 35.34], [-4.78, 9.16, 33.69], [-7.52, 11.69, 33.58], [-4.24, 6.69, 32.41], [-5.18, 11.38, 32.16], [-8.05, 8.59, 32.15], [-1.98, 10.1, 32.0], [-4.2, 7.01, 56.66], [0.6, 7.64, 56.65], [-1.66, 4.44, 56.34], [-1.94, 10.2, 56.33], [-3.98, 4.24, 54.77], [-1.08, 2.19, 54.77], [0.95, 8.14, 53.28], [-4.56, 6.51, 53.28], [3.43, 5.47, 52.91], [-1.22, 5.07, 52.91], [0.95, 8.13, 49.74], [-4.55, 6.52, 49.74], [-2.37, 9.58, 49.39], [-1.23, 5.06, 49.39], [1.1, 5.27, 47.85], [-1.8, 7.32, 47.84], [-4.14, 7.12, 46.3], [0.53, 7.53, 46.3], [-1.65, 4.46, 45.95], [3.85, 6.08, 45.96], [-4.14, 7.11, 42.76], [0.53, 7.54, 42.76], [-1.65, 4.44, 42.41], [-1.96, 10.2, 42.41], [-3.99, 4.24, 40.87], [-1.08, 2.19, 40.86], [0.95, 8.14, 39.32], [-4.55, 6.5, 39.32], [3.44, 5.49, 38.97], [-1.23, 5.05, 38.97], [0.84, 8.11, 35.8], [-4.63, 6.42, 35.82], [-2.49, 9.38, 35.37], [-1.37, 4.9, 35.47], [1.01, 5.21, 34.06], [-1.91, 7.09, 33.87], [1.65, 3.1, 32.56], [0.35, 7.29, 32.35], [-1.61, 4.3, 31.95], [3.77, 6.02, 32.01], [1.61, 2.9, 56.66], [-11.03, 15.86, 56.65], [-13.29, 12.66, 56.34], [3.87, 6.09, 56.33], [-15.6, 12.46, 54.77], [-12.7, 10.41, 54.77], [-10.67, 16.36, 53.28], [1.26, 2.4, 53.28], [-8.2, 13.69, 52.91], [-12.84, 13.29, 52.91], [-10.68, 16.35, 49.74], [1.26, 2.41, 49.74], [3.44, 5.47, 49.39], [-12.86, 13.28, 49.39], [-10.53, 13.49, 47.85], [-13.43, 15.54, 47.84], [1.67, 3.01, 46.3], [-11.09, 15.75, 46.3], [-13.27, 12.68, 45.95], [-7.77, 14.3, 45.96], [1.67, 3.0, 42.76], [-11.09, 15.76, 42.76], [-13.27, 12.66, 42.41], [3.85, 6.09, 42.41], [-15.61, 12.46, 40.87], [-12.7, 10.41, 40.86], [-10.68, 16.36, 39.32], [1.26, 2.39, 39.32], [-8.18, 13.71, 38.97], [-12.86, 13.27, 38.97], [-10.6, 16.55, 35.92], [1.14, 2.37, 35.87], [3.34, 5.64, 35.52], [-12.72, 13.37, 35.49], [-10.47, 13.77, 33.96], [-13.51, 15.72, 34.17], [-9.81, 11.61, 32.13], [-11.24, 16.07, 32.64], [-13.22, 13.16, 32.08], [-8.19, 15.02, 31.96]], "relaxed_positions_A": [[-13.08, 12.82, 8.15], [-10.9, 14.06, 7.34], [-10.9, 15.39, 9.67], [-13.08, 16.94, 9.81], [-13.08, 12.35, 11.97], [-10.9, 13.9, 11.92], [-10.9, 15.41, 14.13], [-13.08, 16.95, 14.13], [-13.08, 12.33, 16.31], [-10.9, 13.87, 16.31], [-10.9, 15.41, 18.49], [-13.08, 16.95, 18.49], [-13.08, 12.33, 20.67], [-10.9, 13.87, 20.67], [-10.9, 15.41, 22.85], [-13.08, 16.95, 22.85], [-13.1, 12.31, 25.0], [-10.89, 13.81, 24.97], [-10.93, 15.32, 27.13], [-13.09, 16.85, 27.02], [-12.99, 12.71, 28.41], [-10.96, 13.98, 29.4], [-8.73, 6.65, 8.15], [-6.54, 7.9, 7.34], [-6.54, 9.22, 9.67], [-8.72, 10.77, 9.81], [-8.72, 6.19, 11.97], [-6.54, 7.74, 11.92], [-6.54, 9.25, 14.13], [-8.72, 10.79, 14.13], [-8.72, 6.17, 16.31], [-6.54, 7.71, 16.31], [-6.54, 9.25, 18.49], [-8.72, 10.79, 18.49], [-8.72, 6.17, 20.67], [-6.54, 7.71, 20.67], [-6.54, 9.25, 22.85], [-8.72, 10.79, 22.85], [-4.38, 12.25, 25.08], [-6.56, 7.63, 24.96], [-6.6, 9.09, 27.16], [-8.74, 10.7, 27.31], [-4.53, 12.11, 29.48], [-6.68, 7.56, 29.29], [-8.73, 12.82, 8.15], [-10.9, 7.9, 7.34], [-10.9, 9.22, 9.67], [-13.08, 10.77, 9.81], [-8.72, 12.35, 11.97], [-10.9, 7.74, 11.92], [-10.9, 9.25, 14.13], [-13.08, 10.79, 14.13], [-8.72, 12.33, 16.31], [-10.9, 7.71, 16.31], [-10.9, 9.25, 18.49], [-13.08, 10.79, 18.49], [-8.72, 12.33, 20.67], [-10.9, 7.71, 20.67], [-10.9, 9.25, 22.85], [-13.08, 10.79, 22.85], [-8.72, 12.24, 25.1], [-6.54, 13.79, 24.97], [-10.83, 9.05, 27.19], [-13.04, 10.54, 27.03], [-8.88, 12.3, 29.5], [-6.57, 13.79, 29.41], [-4.37, 6.65, 8.15], [-2.18, 7.9, 7.34], [-2.18, 9.22, 9.67], [-4.36, 10.77, 9.81], [-4.36, 6.19, 11.97], [-2.18, 7.74, 11.92], [-2.18, 9.25, 14.13], [-4.36, 10.79, 14.13], [-4.36, 6.17, 16.31], [-2.18, 7.71, 16.31], [-2.18, 9.25, 18.49], [-4.36, 10.79, 18.49], [-4.36, 6.17, 20.67], [-2.18, 7.71, 20.67], [-2.18, 9.25, 22.85], [-4.36, 10.79, 22.85], [-4.33, 6.16, 25.09], [-2.15, 7.72, 24.99], [-2.1, 9.34, 27.09], [-4.43, 10.65, 27.24], [-4.27, 6.57, 29.61], [-2.11, 8.04, 29.33], [-0.01, 0.49, 8.15], [-15.26, 14.06, 7.34], [-15.26, 15.39, 9.67], [0.0, 4.61, 9.81], [-0.0, 0.02, 11.97], [-15.26, 13.9, 11.92], [-15.26, 15.41, 14.13], [0.0, 4.62, 14.13], [0.0, 0.0, 16.31], [-15.26, 13.87, 16.31], [-15.26, 15.41, 18.49], [0.0, 4.62, 18.49], [-17.44, 12.33, 20.67], [-15.26, 13.87, 20.67], [2.18, 3.08, 22.85], [0.0, 4.62, 22.85], [-0.02, 0.05, 24.95], [-15.27, 13.9, 25.03], [2.07, 3.17, 27.18], [0.05, 4.87, 27.43], [0.11, 0.48, 28.46], [-15.15, 13.91, 29.3], [-0.01, 6.65, 8.15], [-2.18, 1.73, 7.34], [-2.18, 3.06, 9.67], [-4.36, 4.61, 9.81], [-0.0, 6.19, 11.97], [-2.18, 1.57, 11.92], [-2.18, 3.08, 14.13], [-4.36, 4.62, 14.13], [0.0, 6.17, 16.31], [-2.18, 1.54, 16.31], [-2.18, 3.08, 18.49], [-4.36, 4.62, 18.49], [0.0, 6.17, 20.67], [-2.18, 1.54, 20.67], [-2.18, 3.08, 22.85], [-4.36, 4.62, 22.85], [0.04, 6.2, 25.07], [-2.16, 1.63, 25.05], [-2.1, 3.29, 27.17], [-4.3, 4.77, 27.41], [0.15, 6.73, 29.58], [-1.89, 1.84, 29.4], [-10.04, 11.13, 56.72], [-5.24, 11.76, 56.72], [-7.5, 8.56, 56.41], [-7.78, 14.33, 56.4], [-9.81, 8.37, 54.84], [-6.91, 6.31, 54.84], [-4.88, 12.26, 53.35], [-10.39, 10.64, 53.35], [-2.41, 9.6, 52.97], [-7.05, 9.19, 52.98], [-4.89, 12.26, 49.81], [-10.39, 10.64, 49.81], [-8.21, 13.71, 49.46], [-7.07, 9.18, 49.46], [-4.74, 9.39, 47.92], [-7.64, 11.45, 47.91], [-9.97, 11.24, 46.37], [-5.3, 11.65, 46.37], [-7.48, 8.58, 46.02], [-1.98, 10.2, 46.03], [-9.97, 11.23, 42.83], [-5.3, 11.67, 42.83], [-7.48, 8.57, 42.48], [-7.8, 14.32, 42.48], [-9.82, 8.37, 40.94], [-6.91, 6.31, 40.93], [-4.89, 12.27, 39.39], [-10.39, 10.62, 39.39], [-2.4, 9.61, 39.04], [-7.07, 9.17, 39.04], [-4.88, 12.14, 35.74], [-10.24, 10.82, 35.77], [-8.09, 13.85, 35.39], [-7.06, 9.28, 35.39], [-4.8, 9.22, 33.75], [-7.58, 11.68, 33.68], [-4.27, 6.71, 32.45], [-5.22, 11.43, 32.19], [-7.89, 8.65, 32.1], [-2.01, 10.09, 32.05], [-4.23, 7.02, 56.72], [0.57, 7.65, 56.72], [-1.68, 4.45, 56.41], [-1.96, 10.22, 56.4], [-4.0, 4.26, 54.84], [-1.1, 2.2, 54.84], [0.93, 8.15, 53.35], [-4.58, 6.53, 53.35], [3.41, 5.49, 52.97], [-1.24, 5.08, 52.98], [0.92, 8.15, 49.81], [-4.58, 6.53, 49.81], [-2.4, 9.6, 49.46], [-1.26, 5.07, 49.46], [1.08, 5.28, 47.92], [-1.83, 7.34, 47.91], [-4.16, 7.13, 46.37], [0.51, 7.54, 46.37], [-1.67, 4.47, 46.02], [3.83, 6.09, 46.03], [-4.16, 7.12, 42.83], [0.51, 7.56, 42.83], [-1.67, 4.46, 42.48], [-1.98, 10.21, 42.48], [-4.01, 4.26, 40.94], [-1.1, 2.2, 40.93], [0.92, 8.16, 39.39], [-4.57, 6.51, 39.39], [3.42, 5.5, 39.04], [-1.26, 5.06, 39.04], [0.8, 8.1, 35.83], [-4.62, 6.46, 35.85], [-2.52, 9.4, 35.44], [-1.39, 4.92, 35.53], [0.99, 5.22, 34.1], [-1.94, 7.1, 33.89], [1.66, 3.12, 32.6], [0.34, 7.29, 32.39], [-1.61, 4.29, 32.03], [3.73, 6.03, 32.13], [1.59, 2.91, 56.72], [-11.05, 15.87, 56.72], [-13.31, 12.67, 56.41], [3.85, 6.11, 56.4], [-15.63, 12.48, 54.84], [-12.72, 10.42, 54.84], [-10.69, 16.37, 53.35], [1.23, 2.42, 53.35], [-8.22, 13.71, 52.97], [-12.87, 13.3, 52.98], [-10.7, 16.37, 49.81], [1.24, 2.42, 49.81], [3.42, 5.49, 49.46], [-12.88, 13.29, 49.46], [-10.55, 13.5, 47.92], [-13.45, 15.56, 47.91], [1.65, 3.02, 46.37], [-11.11, 15.76, 46.37], [-13.29, 12.69, 46.02], [-7.8, 14.31, 46.03], [1.65, 3.01, 42.83], [-11.11, 15.78, 42.83], [-13.3, 12.68, 42.48], [3.83, 6.1, 42.48], [-15.64, 12.48, 40.94], [-12.72, 10.42, 40.93], [-10.7, 16.38, 39.39], [1.24, 2.4, 39.39], [-8.21, 13.72, 39.04], [-12.88, 13.28, 39.04], [-10.64, 16.55, 35.96], [1.14, 2.4, 35.9], [3.33, 5.63, 35.61], [-12.75, 13.38, 35.55], [-10.51, 13.79, 33.99], [-13.49, 15.72, 34.21], [-9.82, 11.61, 32.13], [-11.22, 16.1, 32.66], [-13.25, 13.18, 32.11], [-8.12, 14.96, 32.09]], "largest_force_eV_per_A": 0.067}, "notes_on_the_results": {"warnings": ["In the slab of Ba₂ZnSb₂, the elements' potentials have shifted from the bulk's by amounts that differ by 0.28 eV, and their mean places its edges."]}, "run_times": ["structure search with the learned potential PET-MAD and D3 (252 atoms): 433 s on 16 vCPUs (AMD EPYC).", "r²SCAN+rVV10 potentials and edges of a bulk crystal in our DFT code, 2 runs (2 to 10 atoms): 8 to 10 s each on 16 vCPUs (AMD EPYC).", "HSE06 band edges of a bulk crystal in our DFT code, 2 runs (2 to 10 atoms): 15 to 20 s each on 16 vCPUs (AMD EPYC).", "r²SCAN+rVV10 relaxation of a slab in our DFT code, 3 runs (120 to 252 atoms): 58 to 1,323 s each on 16 vCPUs (AMD EPYC).", "r²SCAN+rVV10 single point of a slab in our DFT code (252 atoms): 573 s on 60 vCPUs (Intel Xeon).", "r²SCAN+rVV10 single point of a slab in our DFT code, 2 runs (120 to 132 atoms): 135 to 591 s each on 16 vCPUs (AMD EPYC)."]}